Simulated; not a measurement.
{"film": "amorphous In–Ga–Zn oxide (In:Ga:Zn = 1:4:1)", "defect": "an oxygen vacancy", "series": "Oxygen vacancies in amorphous In–Ga–Zn oxide (In:Ga:Zn = 1:4:1), from site to site", "method": "Plane-wave PAW DFT in our DFT code, at the one k-point (¼, ¼, ¼) and at the film's own fixed lattice. r²SCAN found the structures, with the middle of a smooth cutoff at 330 eV in the searches and then at 540 eV. HSE06, DD-PBE0 and HISS are single points at those structures, at 510 eV. DD-PBE0 has 1/ε∞ = 0.294 of exact exchange, by the film's calculated ε∞, and HISS is a double range-separated hybrid. An even number of electrons was relaxed without spin, and then tested for a lower magnetic state in r²SCAN, but in the hybrids only at saddles with a narrow gap. \"HSE06, relaxed\" is no single point, but has each structure converged again in HSE06. At each charge DFT relaxed starting structures about the site, and for a full shell that stayed there a learned potential proposed more. The lowest form at the site was taken, which needn't be the lowest in the cell. Where hops were searched, it then settled, step by step, into any lower minimum that it reaches with its electrons kept, either over less than 0.2 eV or, if that minimum is no hop away, by a way no higher than its lowest hop. Values are for the settled form unless they say otherwise. A vacancy lies at that O site of the perfect film which is left over when all O are matched to those by the least movement, so it can move while trapped electrons stay on some of the same metals. An ionised one often settles at another site, and its main level then includes that move. Annealing, which wasn't done, would let an ionised one find lower sites and the glass close up further about it, and so raise its levels. A hop moves an O or H by over 1.5 Å to another site, or changes what an H is bonded to. It keeps any trapped electrons at every minimum and saddle on its way, and in r²SCAN has a barrier back of at least 0.15 eV. Its barrier is r²SCAN's highest saddle over the start, with no zero-point energy or correction for images. Where it has several, those within 0.1 eV of that one were tested too, and some lower ones, as where its prefactor is large. Its rate adds the waiting time over any of them that lengthens the wait by a quarter or more in some method. An untested one may still be the slowest. A rate is along that one way, and counts no time in any minimum but the start. A hop's end may fall further. A single hop may be undone, so these aren't the activation energies of diffusion. Climbing-image nudged elastic bands (NEBs) ran towards the likeliest neighbouring minima. A saddle was sought at each hump, and any that converged was relaxed down both sides, until saddles, or NEBs with no hump, joined the two ends, or a few rounds had run. The lowest hops found are given, with each sort of end in turn. Rates are from harmonic transition-state theory with quantum modes and no thermal expansion, times Skodje and Truhlar's tunnelling factor for a parabolic barrier. A prefactor is one saddle's rate divided by exp(−barrier/kT), so it includes the zero-point energy, which the barrier leaves out. Every method's rate has r²SCAN's prefactor, in which any other mode within 15 cm⁻¹ of zero counts as 15. The modes are the whole cell's, at the lower cutoff. Structures and charges are r²SCAN's. In, Ga and Zn count as bonded to O within 2.65, 2.35 and 2.5 Å, and to H within 2.45, 2.2 and 2.25. A bond to O is broken or made if it passes that by 0.15 Å on both sides. Coordinates are in Å from the O, the vacant site, the H or the middle of two H.", "film's_making": "The film is modelled by 8 cubic, periodic and stoichiometric cells of 174 atoms, with no surface and no hydrogen of their own. A learned potential cooled each from a melt, at 10 K/ps from 1,900 to 700 K, at no pressure. r²SCAN relaxed the cells to zero pressure, though a cube keeps a shear stress of about 1 GPa, and aged them: it put a vacancy (neutral, and +2) or a proton at each O, or a hydride beside each metal atom, relaxed, undid that and relaxed again, and kept any form that was over 0.04 eV lower with no O–O or metal–metal bond. A wider search can still find lower ones. A sputtered or ALD film isn't made so, and its structure may differ.", "known_errors": "At 34 sites r²SCAN's search was repeated with twice the effort and another seed. Of their 50 lowest barriers, 37 stayed within 0.05 eV. The rest moved by a median of 24%, and three several-fold, mostly as the defect began in another form. At the full cutoff and with opposite finite differences, 12 hops' r²SCAN prefactors moved by 0.08 of a decade (root mean square; 20%), but the harmonic approximation itself wasn't tested. Converged again in cells eight times as large, in r²SCAN at the lower cutoff, 61 barriers moved by 0.10 eV (root mean square; 12% of their mean), and most where the defect rearranges the film widely. Nine more had saddles whose filled level lay over r²SCAN's conduction edge or within 0.3 eV of it, and at least four of those ionised. Even with their electrons kept at the defect, the nine fell by 25% on average (17% in HSE06 at those structures), and two by over 75%. At the same structures, 31 r²SCAN barriers differed in VASP by 0.05 eV (root mean square; 6%). Against the RPA at the same structures, 36 barriers of defects with H were on average 12% lower in r²SCAN, and 7 to 8% in HSE06 and DD-PBE0, while HISS's scattered by 12%. For 24 of bare vacancies, the root mean square difference was 5% in HSE06 and DD-PBE0, 10% in r²SCAN and 14% in HISS. ", "lab_check": "We found no measured barrier or rate that is known to be this defect's, so these values are unchecked. Models of films' anneals and transistors' drift that were built on like calculations have missed their tests against measurements.", "cell": {"atoms": "In12 Ga48 Zn12 O102", "side_Å": 12.89, "film's_density_g/cm³": 5.53}, "site": "cell 7, site 161 (InGaZn2), an O that was chosen at random, apart from its cell's others", "charges": [{"charge": "+2", "start": {"vacant_O_site_in_the_perfect_film,_which_isn't_the_chosen_one": {"its_metals_(and_how_many_O_each_has)": "Ga at 1.92 Å (6 O), Ga at 2.05 Å (5 O), Ga at 2.07 Å (5 O), In at 2.20 Å (6 O)", "Bader_charge_e": -1.32, "electron's_potential_energy_over_the_mean_at_O_eV": 0.05}}, "search": "20 relaxations at neighbouring places, 59 NEBs and 68 saddles", "hops": [{"hop": "the vacancy moves", "saddles_on_the_way": 3, "at_the_highest": "a rearrangement on the way", "film's_change": {"furthest_move": "O by 2.42 Å", "move_over_0.5_Å": "4 O, 3 Ga, 1 Zn and 1 In", "bonds_broken": "1 In–O, 3 Ga–O and 2 Zn–O", "bonds_made": "2 In–O, 6 Ga–O and 3 Zn–O"}, "saddle": {"its_unstable_mode_moves_most": "O", "moving_O's_metals": "Zn at 1.90 Å (5 O), Zn at 1.91 Å (4 O), In at 2.06 Å (6 O)", "atoms_within_3.5_Å_of_the_moving_O_xyz": "O 0.00 0.00 0.00; Zn -1.73 0.72 -0.36; Zn 0.60 1.23 1.33; In 1.21 -1.56 -0.57; O -0.66 2.55 0.54; Ga -1.04 -1.68 1.84; O -2.45 -0.41 1.17; O 0.71 -2.22 1.50; O 2.85 -0.13 -0.51; O -1.88 -0.05 -2.26; Ga 2.72 1.68 -0.69; O 1.22 -1.36 -2.73; O 2.35 2.14 1.08; O 0.59 0.89 3.19; O -0.10 -3.12 -1.49", "imaginary_wavenumber_cm⁻¹": 121}, "end": {"metals_about_the_emptied_site": "InGa2"}, "end_over_the_start_eV": {"r²SCAN": 0.62, "HSE06": 0.66, "DD-PBE0": 0.67, "HISS": 0.8, "HSE06, relaxed": 0.66}, "barrier_eV": {"r²SCAN": 0.8, "HSE06": 0.87, "DD-PBE0": 0.89, "HISS": 1.02, "HSE06, relaxed": 0.87}, "barrier's_range_across_methods": {"eV": 0.22, "percent_of_their_mean": 24}, "zero-point_change_eV": -0.03, "rates": {"100 °C": {"prefactor_THz": 2.1, "log10_of_the_rate_per_second": {"r²SCAN": 1.5, "HSE06": 0.5, "DD-PBE0": 0.3, "HISS": -1.5, "HSE06, relaxed": 0.6}, "range_in_decades": 2.9}, "250 °C": {"prefactor_THz": 1.8, "log10_of_the_rate_per_second": {"r²SCAN": 4.5, "HSE06": 3.8, "DD-PBE0": 3.6, "HISS": 2.4, "HSE06, relaxed": 3.9}, "range_in_decades": 2.1}, "400 °C": {"prefactor_THz": 1.7, "log10_of_the_rate_per_second": {"r²SCAN": 6.2, "HSE06": 5.7, "DD-PBE0": 5.5, "HISS": 4.6, "HSE06, relaxed": 5.7}, "range_in_decades": 1.6}}}, {"hop": "the vacancy moves", "saddles_on_the_way": 5, "at_the_highest": "a rearrangement on the way", "film's_change": {"furthest_move": "Zn by 1.62 Å", "move_over_0.5_Å": "3 Zn, 5 O, 2 In and 3 Ga", "bonds_broken": "1 In–O, 3 Ga–O and 3 Zn–O", "bonds_made": "3 In–O, 4 Ga–O and 3 Zn–O"}, "saddle": {"its_unstable_mode_moves_most": "O", "moving_O's_metals": "Ga at 1.74 Å (4 O), Ga at 1.76 Å (4 O)", "atoms_within_3.5_Å_of_the_moving_O_xyz": "O 0.00 0.00 0.00; Ga -1.26 -1.21 -0.01; Ga 1.36 1.04 -0.39; Ga -0.75 2.15 1.23; O 0.44 2.70 -0.08; O -2.36 1.17 1.01; O 0.27 1.34 2.50; O -0.49 -2.84 -0.37; O -2.61 -0.80 -1.15; O 2.75 0.88 0.75; O -2.16 -1.60 1.67; O 1.72 1.53 -2.18; Ga 1.23 -2.94 0.38; O 0.89 -2.25 2.13; Ga -3.26 0.86 -0.68", "imaginary_wavenumber_cm⁻¹": 100}, "end": {"metals_about_the_emptied_site": "InGa2Zn"}, "end_over_the_start_eV": {"r²SCAN": 0.8, "HSE06": 0.87, "DD-PBE0": 0.88, "HISS": 0.97, "HSE06, relaxed": 0.87}, "barrier_eV": {"r²SCAN": 1.09, "HSE06": 1.2, "DD-PBE0": 1.25, "HISS": 1.37, "HSE06, relaxed": 1.19}, "barrier's_range_across_methods": {"eV": 0.27, "percent_of_their_mean": 22}, "zero-point_change_eV": -0.06, "other_saddles_that_slow_it": [{"over_r²SCAN's_highest_eV": {"r²SCAN": -0.02, "HSE06": -0.04, "DD-PBE0": -0.04, "HISS": 0.0}, "imaginary_wavenumber_cm⁻¹": 84, "zero-point_change_eV": -0.04, "prefactor_THz": {"100 °C": 5.4, "250 °C": 4.3, "400 °C": 3.9}}], "rates": {"100 °C": {"prefactor_THz": 69.0, "log10_of_the_rate_per_second": {"r²SCAN": -1.8, "HSE06": -3.0, "DD-PBE0": -3.7, "HISS": -5.7, "HSE06, relaxed": -3.0}, "range_in_decades": 4.0}, "250 °C": {"prefactor_THz": 55.0, "log10_of_the_rate_per_second": {"r²SCAN": 2.3, "HSE06": 1.4, "DD-PBE0": 0.9, "HISS": -0.6, "HSE06, relaxed": 1.4}, "range_in_decades": 2.8}, "400 °C": {"prefactor_THz": 50.0, "log10_of_the_rate_per_second": {"r²SCAN": 4.5, "HSE06": 3.9, "DD-PBE0": 3.5, "HISS": 2.3, "HSE06, relaxed": 3.9}, "range_in_decades": 2.2}}, "notes": ["Its rates count the other saddle given too, while the barrier and the prefactor beside them are those of r²SCAN's highest alone. A height over it is from single points at both saddles, as the search left them, with spin tested only at a narrow gap. Relaxed HSE06 takes HSE06's."]}, {"hop": "the vacancy moves", "saddles_on_the_way": 5, "film's_change": {"furthest_move": "O by 2.04 Å", "move_over_0.5_Å": "10 O, 2 Zn, 1 In and 4 Ga", "bonds_broken": "1 In–O, 5 Ga–O and 2 Zn–O", "bonds_made": "4 In–O, 5 Ga–O and 2 Zn–O"}, "saddle": {"its_unstable_mode_moves_most": "O", "moving_O's_metals": "Ga at 1.78 Å (4 O), Ga at 1.78 Å (4 O)", "atoms_within_3.5_Å_of_the_moving_O_xyz": "O 0.00 0.00 0.00; Ga -1.36 -1.12 -0.24; Ga 1.39 0.86 -0.69; O -2.83 -0.01 0.12; O 1.39 0.29 -2.51; O 2.91 0.13 0.06; O -1.33 -2.55 0.89; O 1.36 2.68 -0.33; Ga 2.61 -1.66 0.45; O -1.61 -1.79 -2.02; Ga -2.67 1.66 -0.87; O -1.34 2.45 -1.86; Ga 0.63 3.14 1.40", "imaginary_wavenumber_cm⁻¹": 107}, "end": {"metals_about_the_emptied_site": "Ga3"}, "end_over_the_start_eV": {"r²SCAN": 0.78, "HSE06": 0.85, "DD-PBE0": 0.87, "HISS": 0.92, "HSE06, relaxed": 0.85}, "barrier_eV": {"r²SCAN": 1.25, "HSE06": 1.32, "DD-PBE0": 1.33, "HISS": 1.37, "HSE06, relaxed": 1.31}, "barrier's_range_across_methods": {"eV": 0.12, "percent_of_their_mean": 9}, "zero-point_change_eV": -0.01, "rates": {"100 °C": {"prefactor_THz": 5.2, "log10_of_the_rate_per_second": {"r²SCAN": -4.2, "HSE06": -5.1, "DD-PBE0": -5.2, "HISS": -5.9, "HSE06, relaxed": -5.0}, "range_in_decades": 1.7}, "250 °C": {"prefactor_THz": 5.1, "log10_of_the_rate_per_second": {"r²SCAN": 0.7, "HSE06": 0.0, "DD-PBE0": -0.1, "HISS": -0.5, "HSE06, relaxed": 0.1}, "range_in_decades": 1.2}, "400 °C": {"prefactor_THz": 5.2, "log10_of_the_rate_per_second": {"r²SCAN": 3.3, "HSE06": 2.9, "DD-PBE0": 2.8, "HISS": 2.4, "HSE06, relaxed": 2.9}, "range_in_decades": 0.9}}}]}, {"charge": "0", "start": {"vacant_O_site_in_the_perfect_film": {"its_metals_(and_how_many_O_each_has)": "Zn at 1.96 Å (4 O), Zn at 1.98 Å (5 O), Ga at 2.02 Å (6 O), In at 2.17 Å (6 O)", "Bader_charge_e": -1.29, "electron's_potential_energy_over_the_mean_at_O_eV": 0.05}, "trapped_electrons": {"of_the_highest_filled_level": "Zn with 3 O has 16% (and gains 0.44 e), In with 4 O has 14% (and gains 0.50 e), Zn with 4 O has 12% (and gains 0.27 e)", "closest_of_those_metals": "Zn–Zn at 2.51 Å, against 2.86 in the perfect film"}}, "search": "15 relaxations at neighbouring places, 11 NEBs and 15 saddles", "ionising": "It can give electrons to the conduction band. In r²SCAN the lowest such way found has its top 0.47 eV over the start. That is only an upper bound, and has no rate, since the band lies well over its true edge at this k-point.", "hops": "None with a converged saddle and its electrons trapped all the way was found within about 3.5 eV, which doesn't show that there is none."}], "note_on_the_runs": "A run of rough relaxations has up to four, with the time of all and the steps of the longest.", "run_times": ["rough r²SCAN relaxations of a search, in our DFT code, 8 runs (173 atoms): 166 to 440 s each on 8 vCPUs (AMD EPYC, Intel Xeon).", "rough r²SCAN bands, with their saddles and descents, in our DFT code, 64 runs (173 atoms): 78 to 3,286 s each on 8 vCPUs (AMD EPYC, Intel Xeon).", "rough r²SCAN relaxations of a search, in our DFT code, 4 runs (173 atoms): 156 to 633 s each on 4 vCPUs (AMD EPYC).", "rough r²SCAN bands, with their saddles and descents, in our DFT code, 6 runs (173 atoms): 781 to 2,642 s each on 4 vCPUs (AMD EPYC, Intel Xeon).", "r²SCAN saddle search and single point, in our DFT code, 4 runs (173 atoms): 212 to 339 s each on 8 vCPUs (AMD EPYC, Intel Xeon).", "single points in HSE06, DD-PBE0, HISS, with the search for lower states, in our DFT code, 6 runs (173 atoms): 40 to 81 s each on one H100.", "HSE06 saddle search and single point, in our DFT code, 3 runs (173 atoms): 33 to 38 s each on one H100.", "r²SCAN relaxation and single point, in our DFT code, 3 runs (173 atoms): 160 to 332 s each on 8 vCPUs (AMD EPYC, Intel Xeon).", "HSE06 relaxation and single point, in our DFT code, 3 runs (173 atoms): 24 to 30 s each on one H100.", "the whole cell's rough r²SCAN force constants, by finite differences, in our DFT code, 5 runs (173 atoms): 180 to 224 s each on one H100.", "single points in r²SCAN, HSE06, DD-PBE0, HISS, with the search for lower states, in our DFT code, 3 runs (173 atoms): 41 to 89 s each on one H100."]}